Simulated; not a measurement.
{"formula": "BaScF5", "space_group": "C2/c", "property": "effective masses", "method": {"name": "r²SCAN without spin–orbit coupling or phonons, as the bare bands' conductivity masses, averaged over each edge's carriers at 300 K", "program": "The DFT code and BoltzTraP2 26.3.1"}, "notes": ["A carrier's mass is the harmonic mean over directions.", "The distance to the next band is the least at one k-point, among the states within 0.1 eV of the edge.", "Values are capped at 50 mₑ. A heavier mass is only rough, and the interpolation's noise can make it far too light.", "Coordinates of k are in the reciprocal axes of the conventional cell.", "The remaining notes are on the crystal's structure and ground state.", "The gap of a halide in r²SCAN is typically 25 to 35% too narrow, by our tests."], "caution": "Some of these results are doubtful; see the notes after them.", "values": {"electron_mass_mₑ": 15, "electron_masses_by_direction_mₑ": {"along a": 10, "along c": 19, "along b": 21}, "electron_density_of_states_mass_mₑ": 14, "effective_density_of_conduction_states_at_300_K_per_cm3": 1.4e+21, "conduction_bottom_at": "Γ", "distance_to_the_next_conduction_band_eV": 0.0, "hole_mass_mₑ": 17, "hole_masses_by_direction_mₑ": {"at 22° from [101]": 8.0, "at 9° from [10−1]": 32, "along b": "over 50"}, "hole_density_of_states_mass_mₑ": 22, "effective_density_of_valence_states_at_300_K_per_cm3": 2.5e+21, "valence_top_at": "near k = (0.41, 0.83, 0.21)", "distance_to_the_next_valence_band_eV": 0.0}, "structure": {"cell": {"a": 4.478, "b": 15.321, "c": 5.557, "beta": 91.59}, "sites": [["Ba", "4e", 0, 0.1666, 0.25], ["Sc", "4e", 0, 0.4272, 0.25], ["F", "4e", 0, 0.8793, 0.25], ["F", "8f", 0.0099, 0.3236, 0.0133], ["F", "8f", 0.2283, 0.4751, 0.5822]], "relaxed_in": "r²SCAN", "starting_structure": "a guess, made by putting other elements into another crystal's structure, and relaxing or resizing it with learned potentials"}, "ground_state": {"method": "r²SCAN", "program": "dft", "energy_above_hull_meV_per_atom": 32, "magnetic_order": "none"}, "notes_on_the_results": {"notes": ["Holes, whose edge lies at a point near k = (0.41, 0.83, 0.21): 7.96 mₑ at 22° from [101], 32.5 at 9° from [10−1] and 64 along b, with a harmonic mean of 17.4. Their density-of-states mass, with all bands and valleys, is 21.6 mₑ. At the edge's own wavevector, the next band lies 0.08 eV lower. Among the states within 0.1 eV of the edge, that vertical distance falls to zero.", "HSE06 puts the valence top at Γ, so the holes' masses may differ from these."], "on_the_method": {"known_error": "We have no test on bands as narrow as its electrons' and holes', whose masses depend strongly on the functional, and whose real carriers often hop as small polarons."}}, "run_times": {"this_property": ["r²SCAN single point with band energies, 5 runs (14 atoms, 48 k-points): from 7 s (bands at 92 k-points) to 16 s (bands at 320 k-points) on 16 vCPUs (AMD EPYC), summing to 56 s.", "r²SCAN single point with band energies (14 atoms, 48 k-points, bands at 2 k-points): 16 s on 4 vCPUs (AMD EPYC).", "BoltzTraP2, band interpolation and Boltzmann transport (14 atoms, 11 bands, 444 irreducible k-points): 9 s on 4 vCPUs (AMD EPYC).", "Together these used 17 vCPU-minutes."]}}